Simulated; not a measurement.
{"formula": "CsLu5Se8", "space_group": "C2/m", "property": "orbital make-up of the electronic states", "method": {"name": "r²SCAN+rVV10, with Löwdin's projections of the states", "program": "our DFT code", "known_error": "In our tests on 61 crystals, our DFT code and VASP agreed within 0.05 eV on a centre and 1 point on a share nine times in ten, but another choice of orbitals often changes a share by 10 to 60% of itself, and typically moves a centre by 0.1 eV, or by 0.3 for an early metal's d and 0.7 for a metal's p."}, "notes": ["Our DFT code projects the states on free atoms' orbitals, made orthogonal by Löwdin's method, and our own script averages over energy, so counts and shares are approximate.", "A shell's centre is the mean energy of the middle 80% of its filled states, over all its element's atoms, and its marks are the means around their 10% and 90% points. Its count includes its share of the bonds, so a formally empty shell has one too.", "Energies are from the valence-band top, and states are counted down to −12 eV, or −17 for Cs 5p, Lu 5d and Se 4p. A shell may have gaps between its marks, so its centre is a mean and needn't be a level. Weight in a distant band can pull a mark far out, and the centre too.", "The shares of the highest filled and the lowest empty state are means over any states that are degenerate with them. Those within 0.3 eV can differ, since a flatter band nearby can outweigh that state.", "The rest of the states lies in shells that aren't named, such as most elements' outer s, or in no orbital, as between the atoms. Most metals' empty p shells aren't projected on, so their neighbours' counts and shares take in part of that weight.", "The empty d shell of Cs isn't projected on, so the other atoms' shares take in part of that weight.", "The d shell of Lu is wide enough to take in part of the neighbours' states, so its weight in the filled states can be too high.", "r²SCAN puts Lu's filled 4f levels too high, so their centre is too shallow.", "These states are calculated without spin–orbit coupling, which would split Cs 5p, Lu 4f and Se 4p.", "The remaining notes are on the crystal's structure and ground state.", "The gap in r²SCAN+rVV10 is typically 20 to 30% too narrow, by our tests."], "values": {"filled_shells": {"Cs 5p": {"electrons_per_atom": 6.0, "centre_eV": -8.09, "lower_mark_eV": -8.5, "upper_mark_eV": -7.9}, "Lu 5d": {"electrons_per_atom": 1.9, "centre_eV": null, "lower_mark_eV": null, "upper_mark_eV": -1.1}, "Lu 4f": {"electrons_per_atom": 14.0, "centre_eV": -4.22, "lower_mark_eV": -4.3, "upper_mark_eV": -4.1}, "Se 4p": {"electrons_per_atom": 4.7, "centre_eV": -1.95, "lower_mark_eV": -3.6, "upper_mark_eV": -0.7}}, "shares_within_0.3_eV_of_the_valence_band_top_percent": {"Se 4p": 92, "Lu 5d": 5, "Lu 4f": 2, "the rest": 2}, "shares_within_0.3_eV_of_the_conduction_band_bottom_percent": {"Lu 5d": 80, "Se 4p": 10, "the rest": 10}, "shares_of_the_highest_filled_state_percent": {"Se 4p": 96, "Lu 4f": 2, "Lu 5d": 1, "the rest": 1}, "shares_of_the_lowest_empty_state_percent": {"Lu 5d": 75, "Se 4p": 9, "the rest": 15}}, "structure": {"cell": {"a": 20.547, "b": 4.019, "c": 9.859, "beta": 103.79}, "sites": [["Cs", "2a", 0, 0, 0], ["Lu", "2d", 0, 0.5, 0.5], ["Lu", "4i", 0.1564, 0, 0.4615], ["Lu", "4i", 0.2031, 0, 0.8439], ["Se", "4i", 0.0766, 0, 0.6558], ["Se", "4i", 0.2678, 0, 0.3477], ["Se", "4i", 0.3329, 0, 0.0019], ["Se", "4i", 0.4162, 0, 0.6863]], "relaxed_in": "r²SCAN+rVV10", "starting_structure": "a guess, made by putting other elements into a known structure and scaling its cell"}, "ground_state": {"method": "r²SCAN+rVV10", "program": "our DFT code", "energy_above_hull_meV_per_atom": 4, "magnetic_order": "none"}, "notes_on_the_results": {"notes": ["Part of Lu 5d lies far down, among the s bands, which pull its lower mark down to −12.0 eV, and can pull its centre too, which comes out at −3.38 eV, so neither is given as a value.", "The highest energy at which Cs 5p holds most of the states is −7.72 eV, and the next band begins 3.30 eV above that."]}, "run_times": {"this_property": ["Our DFT code, r²SCAN+rVV10 single point with density of states (14 atoms, 147 k-points, 1,176-point k-mesh for the density of states): 3.6 min on 16 vCPUs (Intel Xeon)."]}}